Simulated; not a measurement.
{"formula": "Ti2W3Si4", "space_group": "P2_1/c", "property": "Bader charges", "method": {"name": "r²SCAN, with Bader's analysis of the density", "program": "our DFT code", "known_error": "In our tests on over 100 crystals, our DFT code's and VASP's mean charges of an element differed by 0.01 e in the median, and by about 0.3 e at most, in perchlorates, where our DFT code's match a calculation with all the electrons."}, "notes": ["Sites are numbered by element in the order of the structure's list, and are given only where an element's atoms differ by 0.05 e or more.", "A Bader charge is not an oxidation state: in a salt it's usually smaller, and in an alloy it also counts how the atoms share the space.", "Our own script averages the atoms' charges, and gives any maximum of the density on a bond between two like atoms of a non-metal or metalloid to those atoms.", "Electrons between the atoms, as in an electride, count as an atom's unless the density has a maximum there.", "The values leave out spin–orbit coupling."], "structure": {"cell": {"a": 6.553, "b": 6.652, "c": 6.422, "beta": 109.26}, "sites": [["Ti", "4e", 0.3117, 0.1648, 0.4401], ["W", "2a", 0, 0, 0], ["W", "4e", 0.2544, 0.6696, 0.2519], ["Si", "4e", -0.0126, 0.6322, 0.8677], ["Si", "4e", 0.4198, 0.5353, 0.6457]], "relaxed_in": "r²SCAN", "starting_structure": "a guess, made by putting other elements into a known structure and scaling its cell"}, "values": {"mean_charges_e": {"Ti": 1.36, "W": 0.07, "Si": -0.74}, "charges_of_unlike_sites_e": {"W1": 0.17, "W2": 0.02, "Si1": -0.7, "Si2": -0.78}, "mean_basin_volumes_Å3": {"Ti": 10.6, "W": 16.3, "Si": 15.5}}, "ground_state": {"method": "r²SCAN", "program": "our DFT code", "energy_above_hull_meV_per_atom": 75, "magnetic_order": "none"}, "run_times": {"this_property": ["Our DFT code, r²SCAN single point with Bader charges (18 atoms, 352 k-points): 28 s on 16 vCPUs (Intel Xeon)."]}}